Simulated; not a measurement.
{"property": "local vibrational modes of a defect", "host": "Hf₀.₅Zr₀.₅O₂ in hafnia's polar orthorhombic form, with Hf and Zr in alternate (001) planes", "formula": "HfZrO4", "defect": "N on a site of O paired with Ta on a site of Hf", "symbol": "N_O–Ta_Hf", "charge": "+2", "space_group_of_the_host": "Pc", "series": ["Local modes of N on a site of O paired with another defect, in Hf₀.₅Zr₀.₅O₂ in hafnia's polar orthorhombic form, with Hf and Zr in alternate (001) planes", "Local modes of N_O–Ta_Hf in Hf₀.₅Zr₀.₅O₂ in hafnia's polar orthorhombic form, with Hf and Zr in alternate (001) planes, by charge", "Local modes of N_O–Ta_Hf(+2) across hosts"], "method": "Every value is calculated by DFT, and not measured, in the plane-wave PAW program VASP 6.6.1, and is in the meta-GGA r²SCAN unless it's under another method's name. The cell has 96 sites, on the lattice of r²SCAN in our DFT code, with one mean-value k-point, a cutoff of 500 eV and the PAW files Hf_sv_GW, N_GW_new, O_GW_new, Ta_sv_GW and Zr_sv_GW. Its charge has a uniform background, and its forces no correction for that. Each run began with a rough one in PBEsol, from neutral atoms, whose mismatch in charge can set off a BRMIX warning there. The form and spin that it starts from were the lowest at this charge in HSE06, in a search of many sites, shapes and spins in our DFT code, on an earlier build, in which this charge is stable for some Fermi levels. That leaves out states whose carrier spreads into the host's bands. Such a search misses a lower form in about 4% of cases. r²SCAN relaxed that start, and moved the light atom (N#1) by ±0.02 Å along three axes. The other force constants began as the perfect supercell's in r²SCAN, with guessed springs for new bonds. Those that a local mode needs were then calculated, by further moves along it, until at least 95% of it lay along calculated moves. That analysis is by our own code. To compare methods, the screened hybrid HSE06 and the GGAs PBEsol and RPBE were each set to relax the defect in that cell, and to move it there along the highest of those modes, up to three (only the highest of a degenerate set), allowing for a small change in their shape. All keep that one lattice. Each method's own would change its values. There is no dispersion term, spin–orbit coupling, temperature or zero-point expansion of the lattice.", "lab_check": "For modes of heavier atoms, r²SCAN passed a check against 45 measured lines in semiconductors, with none in an oxide. It found no mode for one. Its harmonic values of the rest were 2.0% off on average and 9% at worst, and its changes between defects in one host were 8% off, with the right sign in 269 of the 270 that were over 3%. HSE06 was about 2% off, and PBEsol and RPBE 3 to 4% too low. Over both H and heavier atoms, 45 isotope shifts were 4.6% off. Most of the measured lines were read in abstracts, reviews and tables, and no mode in a gap of the host's bands was among them.", "known_error": "In 95 defects in oxides, nitrides and other crystals with wide gaps, a cell of about twice this size changed local modes by 0.5% on average and 2.6% at most, but for one that relaxed otherwise. A 2×2×2 k-mesh changed those of about 120 defects by 0.2% on average and 3% at most. Harder PAW files at 950 eV changed 115 defects' modes by 0.5% on average and 7% at most. Moving every atom changed three defects' by at most 0.2%. A mode near a band's edge can count as local in one cell and not in another, and one can be missed if it's weakly localised, above all in a gap, or if it lies mostly on a displaced neighbour. Under 1,000 cm⁻¹ HSE06's values, which come from its forces, are now and then rough. ", "definitions": "A local mode here lies outside the perfect crystal's phonon bands (over 1% above their top, or in a gap and 2.5% clear of them), and has at least 30% of its kinetic energy on the light atoms and their neighbours. The defect's other atoms may have modes of their own, which are given apart, and only where they were calculated and lie over 2% above the bands. The point group is that of the atoms within about 3 Å of the defect, to 0.05 Å. Modes that it makes degenerate are given as one, at their mean, since the cell's shape and its k-points can split them, and can lower the point group too. Wavenumbers are harmonic unless they're called anharmonic, and are for each element's commonest isotope. Whether a mode shows in infrared absorption or Raman scattering isn't calculated. A light atom's force constants and own wavenumbers are with every other atom held, along its three principal axes, and aren't lines of a spectrum. Its quartiles are those of the wavenumbers among which its kinetic energy along that axis is shared once all atoms move. Inside the host's bands these are rough, since they rest mostly on the perfect crystal's force constants, and are no sharp lines. A small v is a vacancy.", "notes": ["In the search this charge was stable over less than 0.15 eV of Fermi levels in HSE06 and not stable in r²SCAN, so it may not occur in equilibrium."], "structure_in_r²SCAN": {"shape": "One N lies 0.32 Å from a 3-fold site of O, with 1 O at 1.54 Å, 1 Ta at 2.12 Å, 1 Hf at 2.18 Å and 1 Zr at 2.34 Å. One Ta lies on a 7-fold site of Hf, with 6 O at 1.97 to 2.11 Å and 1 N at 2.12 Å. Those two atoms are 2.12 Å apart. Of the host's other atoms, these have drawn apart: Hf–O from 2.14 to 3.13 Å.", "point_group": "C1", "atoms_Å": {"N#1": "0.000 0.000 0.000", "O#2": "-1.496 -0.368 -0.099", "Ta#3": "-1.394 1.390 0.789", "Hf#4": "1.223 -1.665 0.703", "Zr#5": "0.864 1.100 -1.881"}, "largest_force_left_eV/Å": 0.01}, "electrons_in_r²SCAN": {"net_spin_μB": 0, "least_gap_within_one_spin_at_the_k_point_eV": 3.7, "energies_of_other_net_spins_above_it_unrelaxed_eV": {"2 μB": 3.28}}, "top_of_the_host's_phonon_bands_in_r²SCAN": "784 cm⁻¹, from the force constants of a perfect cell of 144 sites. Those lack the long-range field of the longest longitudinal optical waves, which may lie higher, or in a gap. Without that field a gap among the optical bands can also close, and a mode in it then isn't listed.", "local_modes": [{"r²SCAN_wavenumber_cm⁻¹": 814, "degeneracy": 1, "lies": "4% above the host's phonon bands, but so near them that the longest longitudinal optical waves, which the cell lacks, may reach it", "shares_of_its_kinetic_energy": {"N#1": 0.45, "O#2": 0.32}, "moves_for_a_longest_of_1": {"N#1": "0.93 -0.36 0.04", "O#2": "-0.51 -0.52 -0.33"}, "changes_of_bonds_with_those_moves": {"N#1–O#2": 1.45, "N#1–Ta#3": 0.87, "N#1–Hf#4": -0.83, "N#1–Zr#5": -0.15}, "isotopes_in_r²SCAN": [{"change": "¹⁵N in place of ¹⁴N at N#1", "wavenumber_cm⁻¹": 802, "shift_cm⁻¹": -11.4}, {"change": "¹⁸O in place of ¹⁶O at O#2", "wavenumber_cm⁻¹": 800, "shift_cm⁻¹": -13.6}], "by_method_cm⁻¹": {"r²SCAN": 814, "HSE06": 869, "PBEsol": 819, "RPBE": 795}, "methods'_range_as_%_of_their_mean": 8.9}], "light_atoms_in_r²SCAN": [{"atom": "N#1", "neighbours_Å": {"O#2": 1.544, "Ta#3": 2.121, "Hf#4": 2.182, "Zr#5": 2.344}, "principal_axes": [{"axis": "-0.81 0.59 -0.08", "force_constant_eV/Å²": 24.2, "own_wavenumber_cm⁻¹": 686, "quartiles_cm⁻¹": [610, 700, 810]}, {"axis": "0.57 0.74 -0.36", "force_constant_eV/Å²": 14.1, "own_wavenumber_cm⁻¹": 524, "quartiles_cm⁻¹": [300, 550, 640]}, {"axis": "0.15 0.34 0.93", "force_constant_eV/Å²": 9.93, "own_wavenumber_cm⁻¹": 439, "quartiles_cm⁻¹": [340, 450, 500]}]}], "bonds_by_method_Å": {"N#1–O#2": {"r²SCAN": 1.544, "HSE06": 1.503, "PBEsol": 1.517, "RPBE": 1.555}}, "host_crystal": {"primitive_cell_Å": ["0.0000 5.0511 0.0000", "-0.0077 0.0000 5.0781", "5.2654 0.0000 -0.0080"], "supercell_matrices": {"96 sites": [[0, 0, 2], [1, 2, 0], [-2, 0, 1]]}}, "run_times": ["r²SCAN relaxation, force constants and local modes, in VASP, in the small cell (96 atoms): 3,188 s on 16 vCPUs (AMD EPYC).", "HSE06 relaxation and displacements, in VASP, in the small cell (96 atoms): 7,329 s on 32 vCPUs (AMD EPYC).", "PBEsol relaxation and displacements, in VASP, in the small cell (96 atoms): 561 s on 16 vCPUs (AMD EPYC).", "RPBE relaxation and displacements, in VASP, in the small cell (96 atoms): 853 s on 16 vCPUs (Intel Xeon).", "r²SCAN single point at another spin, in VASP, in the small cell (96 atoms): 374 s on 16 vCPUs (Intel Xeon)."]}